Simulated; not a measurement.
{"formula": "CaCdSiO4", "space_group": "Pnma", "property": "band gap", "method": {"name": "HSE06, without phonons or spin–orbit coupling, but for the values that name the coupling", "program": "dft", "known_error": "In our tests on crystals other than halides to which it gave 4 to 6 eV, HSE06 missed 14 measured band gaps by 0.4 eV on average, nearly always too narrow, and 28 edges of absorption by as much, either way."}, "values": {"band_gap_eV": 4.22, "gap_type": "direct", "valence_top_at": "Γ", "conduction_bottom_at": "Γ", "least_direct_gap_eV": 4.22, "band_gap_with_spin_orbit_eV": 4.22}, "structure": {"cell": {"a": 11.283, "b": 6.632, "c": 5.045}, "sites": [["Ca", "4c", 0.2208, 0.25, 0.4883], ["Cd", "4a", 0, 0, 0], ["Si", "4c", 0.4055, 0.25, 0.9248], ["O", "4c", 0.041, 0.25, 0.7036], ["O", "4c", 0.4066, 0.25, 0.2474], ["O", "8d", 0.1604, 0.5525, 0.2951]], "relaxed_in": "r²SCAN", "starting_structure": "a guess, made by putting other elements into another crystal's structure, and relaxing or resizing it with learned potentials"}, "ground_state": {"method": "r²SCAN", "program": "dft", "energy_above_hull_meV_per_atom": 0, "band_gap_eV": 3.15, "magnetic_order": "none"}, "notes_on_the_results": {"notes": ["Spin–orbit coupling doesn't change the gap in r²SCAN on this structure, and so is taken not to change HSE06's."]}, "run_times": {"this_property": ["HSE06 single point with band energies (28 atoms, 18 k-points, bands at 7 k-points): 33 s on 16 vCPUs (Intel Xeon).", "r²SCAN+SOC single point with band energies (28 atoms, 24 k-points, with a search for the band edges over many further k-points): 13 s on 16 vCPUs (AMD EPYC).", "Together these used 12 vCPU-minutes.", "Of these, the runs added for a study of the band edges with spin–orbit coupling (methods run: r²SCAN+SOC) used 3.5 vCPU-minutes.", "A calculation may also rest on runs that weren't added for it."]}}